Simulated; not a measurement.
{"material": "P4/nmm PrOI(001) on Pm-3m LaAlO₃(110)", "family": "junctions of semiconductors and insulators", "design": {"substrate": "LaAlO3 Pm-3m", "film": "PrOI", "fit": 1}, "method": "One abrupt interface between two stoichiometric slabs in vacuum, at 0 K, with the film strained to the substrate. Indices are on the axes of each space group's standard setting. Each crystal was relaxed beforehand in r²SCAN+rVV10 in VASP. The learned potential PET-MAD ranked its faces and endings, and with D3 chose the arrangement, and but for magnetic metals and some other magnets set the film's thinning and inner displacements and each slab's far face, which DFT holds as they are. r²SCAN+rVV10 in our DFT code (PAW, 480 eV, dipole correction) relaxed up to 6 Å on each side of the interface, and the same atoms of each slab alone, for up to three pairs of endings. The values are those of the pair with the highest work of separation less the cost of its two cuts, which is the potential's less what the bare slabs gain in DFT. Band edges are those of the unstrained bulk crystals in HSE06, plus any spin–orbit shift from r²SCAN in VASP, lined up by the atoms' potentials in each slab's middle, and followed to the interface along any field there.", "check_against_measurements": {"summary": "The valence offsets were compared with published measurements on 103 pairs, whatever face was measured, and the conduction offsets on 40, many of them derived from measured gaps. They were 0.91 and 0.93 eV off (root mean square). Half of the valence offsets were within 0.38 eV, but 19 missed by over 1 eV, and the worst by 3.9 eV. Sorted afterwards, those with a face that is said to be made neutral by a partly filled plane, or with a warning of a field, did no better than predicting no change, and those with a gap of over 6 eV were about 1.2 eV off. The work and the dipole are unchecked. About a fifth of the library was added after this comparison: most of its magnets, ordered alloys and semimetals, every crystal of over 24 atoms, and those with Pr, Nd or a noble gas.", "properties": {"valence offset": {"bar": "missed, with a mean error in a change of 0.92 eV, against a bar of 0.35 and 1.76 for predicting no change", "least_change_taken_as_resolved": "0.95 eV"}, "conduction offset": {"bar": "missed, with a mean error in a change of 0.70 eV, against a bar of 0.35 and 1.42 for predicting no change", "least_change_taken_as_resolved": "0.95 eV"}}}, "warnings": ["The 4f electrons of Pr are held in the core, as for a trivalent atom, by pslibrary's PAW files with an added f projector that was set by agreement with VASP.", "In real PrOI, 4f levels can lie inside this gap, which may then be narrower by over 1 eV, with a higher valence edge, and neither code has them.", "Nothing tests how far the two crystals would react in time, or whether this interface could be grown. Other faces, endings or oxygen contents can give very different values."], "caution": "Some of these results are doubtful; see the notes after them.", "substrate": {"formula": "LaAlO3", "space_group": "Pm-3m", "lattice_lengths_A": [3.775, 3.775, 3.775], "face": "(110)", "cells_in_the_ending": 1, "outer_planes_before_relaxing": "O, LaAlO at 1.3 Å, O₂ at 2.7 Å (the cut goes through a plane of O₂, and leaves it partly filled, with O)", "on_the_relaxed_bare_face": "each element's outermost atom lies at a depth of 0.0 Å for O, 0.9 Å for La and 1.1 Å for Al", "hse06_gap_eV": 4.87, "r2scan_rvv10_gap_without_spin_orbit_coupling_eV": 4.0, "spin_orbit_coupling_included": true, "bare_ionisation_energy_eV": 7.39, "bare_electron_affinity_eV": 2.52}, "film": {"formula": "PrOI", "space_group": "P4/nmm", "lattice_lengths_A": [4.105, 4.105, 9.232], "face": "(001)", "cells_in_the_ending": 1, "outer_planes_before_relaxing": "I, Pr at 1.9 Å", "on_the_relaxed_bare_face": "each element's outermost atom lies at a depth of 0.0 Å for I, 1.9 Å for Pr and 3.1 Å for O", "note": "The lattice lengths are the unstrained crystal's, and the bare levels the strained film's.", "hse06_gap_eV": 4.32, "r2scan_rvv10_gap_without_spin_orbit_coupling_eV": 4.03, "spin_orbit_coupling_included": true, "bare_ionisation_energy_eV": 6.76, "bare_electron_affinity_eV": 2.43}, "fit": "6 cells of PrOI(001) on 5 of LaAlO₃(110), with [120] along [1-1-2], in 100.8 Å² and 247 atoms; the film is strained by +2.8% and −3.1% in the plane and +0.7% along its normal", "values": {"valence_offset_eV": 0.6, "conduction_offset_eV": 0.06, "work_of_separation_J_per_m2": 0.26, "shortest_distance_across_A": 3.08, "interface_dipole_eV": -0.03, "alignment": "between types I and II, as the two conduction edges are nearly level"}, "standard_errors": {}, "definitions": {"valence_offset_eV": "The film's valence edge less the substrate's.", "conduction_offset_eV": "The film's conduction edge less the substrate's.", "work_of_separation_J_per_m2": "The energy to part the interface into two relaxed slabs, with the film still strained.", "shortest_distance_across_A": "The shortest distance between an atom of the substrate and one of the film.", "interface_dipole_eV": "How far joining raises the film's levels against the substrate's, from where a common vacuum level puts them."}, "search": ["the learned potential PET-MAD, with D3's dispersion, relaxed 32 placings, and has a work of separation of 0.34 J/m² for this one", "LaAlO₃ ends, before relaxing and in one cell of its face, in O, LaAlO at 1.3 Å, O₂ at 2.7 Å (the cut goes through a plane of O₂, and leaves it partly filled, with O)", "PrOI ends, before relaxing and in one cell of its face, in I, Pr at 1.9 Å", "the potential has no spin, and was given La in place of Pr"], "other_endings": [], "bonding": "shortest distance across 3.08 Å (I–O, the film's atom first); contacts within 1.17 times their covalent radii and 0.7 Å of both atoms' shortest: I–La 2.0 per nm² at 3.75–3.97 Å", "structure": {"cell_A": [[-7.55, 5.338, 0.0], [-3.775, -10.677, 0.0], [0.0, 0.0, 50.4]], "symbols": "O La Al O O O La Al O O O La Al O O O La Al O O O La Al O O O La Al O O O La Al O O O La Al O O O La Al O O O La Al O O O La Al O O O La Al O O O La Al O O O La Al O O O La Al O O O La Al O O O La Al O O O La Al O O O La Al O O O La Al O O O La Al O O O La Al O O O La Al O O O La Al O O O La Al O O O La Al O O O La Al O O O La Al O O O La Al O O O La Al O O O La Al O O O La Al O O O La Al O O O La Al O O O La Al O O I Pr O O Pr I I Pr O O Pr I I Pr O O Pr I I Pr O O Pr I I Pr O O Pr I I Pr O O Pr I I Pr O O Pr I I Pr O O Pr I I Pr O O Pr I I Pr O O Pr I I Pr O O Pr I I Pr O O Pr I", "substrate_atoms": 175, "positions_from_the_learned_potential_A": [[-5.66, -1.01, 7.0], [-7.55, -0.06, 7.96], [-5.66, -2.51, 8.07], [-7.55, -2.81, 7.9], [-5.66, -4.06, 9.21], [-5.66, -1.44, 9.52], [-7.55, -2.69, 10.71], [-5.66, 0.0, 10.68], [-7.55, 0.02, 10.68], [-5.66, -1.27, 12.09], [-5.66, -3.96, 11.97], [-7.55, -5.34, 13.36], [-5.66, -2.67, 13.36], [-7.55, -2.67, 13.36], [-5.66, -4.0, 14.69], [-5.66, -1.33, 14.69], [-7.55, -2.67, 16.03], [-5.66, -5.34, 16.03], [-7.55, -5.34, 16.03], [-5.66, -1.33, 17.36], [-5.66, -4.0, 17.36], [-7.55, -5.34, 18.7], [-5.66, -2.67, 18.7], [-7.55, -2.67, 18.7], [-5.67, -3.96, 20.08], [-5.66, -1.27, 19.96], [-7.55, -2.69, 21.35], [-5.66, -5.34, 21.37], [-7.55, -5.32, 21.38], [-5.62, -1.46, 22.51], [-5.65, -4.09, 22.85], [-7.56, -5.38, 24.15], [-5.65, -2.54, 23.95], [-7.54, -2.79, 24.05], [-5.67, -1.09, 25.06], [-9.44, -6.35, 7.0], [-7.55, 5.28, 7.96], [-5.66, 2.82, 8.07], [-7.55, 2.53, 7.9], [-5.66, 1.28, 9.21], [-5.66, 3.9, 9.52], [-7.55, 2.65, 10.71], [-9.44, -5.33, 10.68], [-3.77, -10.66, 10.68], [-9.44, -6.61, 12.09], [-5.66, 1.38, 11.97], [-7.55, 0.0, 13.36], [-5.66, 2.67, 13.36], [-7.55, 2.67, 13.36], [-5.66, 1.33, 14.69], [-5.66, 4.0, 14.69], [-7.55, 2.67, 16.03], [-5.66, -0.0, 16.03], [-7.55, 0.0, 16.03], [-5.66, 4.0, 17.36], [-5.66, 1.33, 17.36], [-7.55, 0.0, 18.7], [-5.66, 2.67, 18.7], [-7.55, 2.67, 18.7], [-5.67, 1.38, 20.09], [-9.43, -6.61, 19.96], [-7.55, 2.64, 21.36], [-5.66, 0.0, 21.38], [-7.54, -0.0, 21.39], [-5.66, 3.88, 22.53], [-5.66, 1.26, 22.88], [-7.52, -0.05, 24.17], [-5.66, 2.82, 23.99], [-7.56, 2.57, 24.11], [-9.43, -6.39, 25.08], [-1.89, -1.01, 7.0], [-3.77, -0.06, 7.96], [-1.89, -2.51, 8.07], [-3.77, -2.81, 7.9], [-1.89, -4.06, 9.21], [-1.89, -1.44, 9.52], [-3.78, -2.69, 10.71], [-1.89, 0.0, 10.68], [-3.77, 0.02, 10.68], [-1.89, -1.27, 12.09], [-1.89, -3.96, 11.97], [-3.77, -5.34, 13.36], [-1.89, -2.67, 13.36], [-3.77, -2.67, 13.36], [-1.89, -4.0, 14.69], [-1.89, -1.33, 14.69], [-3.77, -2.67, 16.03], [-1.89, -5.34, 16.03], [-3.77, -5.34, 16.03], [-1.89, -1.33, 17.36], [-1.89, -4.0, 17.36], [-3.77, -5.34, 18.7], [-1.89, -2.67, 18.7], [-3.77, -2.67, 18.7], [-1.87, -3.95, 20.08], [-1.9, -1.26, 19.95], [-3.78, -2.69, 21.33], [-9.43, -0.01, 21.37], [-3.77, -5.31, 21.36], [-1.91, -1.47, 22.5], [-1.87, -4.09, 22.86], [-3.76, -5.4, 24.07], [-1.9, -2.53, 23.95], [-3.77, -2.84, 24.12], [-1.93, -1.05, 25.03], [-5.66, -6.35, 7.0], [-7.55, -5.4, 7.96], [-5.66, -7.85, 8.07], [-3.77, 2.53, 7.9], [-1.89, 1.28, 9.21], [-5.66, -6.78, 9.52], [-3.78, 2.65, 10.71], [-5.66, -5.33, 10.68], [-7.55, -5.32, 10.68], [-5.66, -6.61, 12.09], [-5.66, -9.3, 11.97], [-3.77, 0.0, 13.36], [-5.66, -8.01, 13.36], [-3.77, 2.67, 13.36], [-1.89, 1.33, 14.69], [-5.66, -6.67, 14.69], [-3.77, 2.67, 16.03], [-1.89, 0.0, 16.03], [-3.77, 0.0, 16.03], [-5.66, -6.67, 17.36], [-1.89, 1.33, 17.36], [-3.77, 0.0, 18.7], [-5.66, -8.01, 18.7], [-3.77, 2.67, 18.7], [-5.66, -9.29, 20.08], [-5.66, -6.6, 19.95], [-3.78, 2.66, 21.35], [-1.89, -0.0, 21.38], [-3.77, 0.04, 21.37], [-5.64, -6.81, 22.5], [-1.88, 1.25, 22.87], [-3.79, -0.07, 24.11], [-5.66, -7.86, 23.96], [-3.76, 2.54, 24.14], [-5.64, -6.33, 25.0], [-9.44, -1.01, 7.0], [-3.77, -5.4, 7.96], [-9.44, -2.51, 8.07], [-3.77, -8.15, 7.9], [-9.44, -4.06, 9.21], [-9.44, -1.44, 9.52], [-3.78, -8.03, 10.71], [-1.89, -5.33, 10.68], [-3.77, -5.32, 10.68], [-9.44, -1.27, 12.09], [-9.44, -3.96, 11.97], [0.0, 0.0, 13.36], [-9.44, -2.67, 13.36], [-3.77, -8.01, 13.36], [-9.44, -4.0, 14.69], [-9.44, -1.33, 14.69], [-3.77, -8.01, 16.03], [-9.44, -5.34, 16.03], [0.0, 0.0, 16.03], [-9.44, -1.33, 17.36], [-9.44, -4.0, 17.36], [0.0, 0.0, 18.7], [-9.44, -2.67, 18.7], [-3.77, -8.01, 18.7], [-9.43, -3.95, 20.09], [-9.43, -1.26, 19.94], [-3.78, -8.04, 21.34], [-9.44, -5.34, 21.38], [-3.78, -10.67, 21.37], [-9.48, -1.48, 22.48], [-9.45, -4.1, 22.87], [-7.56, 5.27, 24.15], [-9.44, -2.54, 23.94], [-3.78, -8.15, 24.16], [-9.4, -1.07, 25.0], [-7.08, -1.13, 43.4], [-6.14, 1.54, 41.47], [-5.2, -0.24, 40.24], [-8.03, 0.66, 40.27], [-7.09, -1.12, 39.04], [-6.15, 1.54, 37.16], [-7.09, -1.13, 33.96], [-6.14, 1.55, 32.08], [-5.21, -0.23, 30.84], [-8.02, 0.65, 30.86], [-7.08, -1.12, 29.63], [-6.18, 1.49, 27.55], [-8.97, -6.46, 43.4], [-8.03, -3.79, 41.47], [-7.08, -5.57, 40.24], [-9.92, -4.68, 40.27], [-8.98, -6.46, 39.04], [-8.03, -3.79, 37.16], [-8.98, -6.46, 33.96], [-8.03, -3.79, 32.08], [-7.09, -5.57, 30.84], [-9.91, -4.69, 30.87], [-8.97, -6.46, 29.63], [-7.98, -3.79, 27.6], [-3.31, -8.24, 43.4], [-2.36, -5.57, 41.47], [-8.97, -2.01, 40.24], [-4.25, -6.46, 40.27], [-3.31, -8.24, 39.04], [-2.37, -5.57, 37.16], [-3.31, -8.24, 33.96], [-2.37, -5.57, 32.08], [-8.96, -2.02, 30.83], [-4.26, -6.46, 30.9], [-3.32, -8.24, 29.68], [-2.47, -5.53, 27.82], [-5.2, -4.68, 43.4], [-4.25, -2.01, 41.47], [-3.31, -3.79, 40.24], [-6.14, -2.9, 40.27], [-5.2, -4.68, 39.04], [-4.26, -2.01, 37.16], [-5.2, -4.68, 33.96], [-4.26, -2.01, 32.08], [-3.31, -3.79, 30.88], [-6.15, -2.9, 30.87], [-5.2, -4.68, 29.67], [-4.19, -2.0, 27.79], [-1.42, -2.9, 43.4], [-0.48, -0.23, 41.47], [-7.08, 3.32, 40.24], [-2.37, -1.12, 40.27], [-1.43, -2.9, 39.04], [-0.48, -0.24, 37.16], [-1.43, -2.9, 33.96], [-0.48, -0.23, 32.08], [-7.08, 3.32, 30.82], [-2.36, -1.12, 30.89], [-1.43, -2.9, 29.66], [-0.42, -0.19, 27.77], [-3.31, 0.65, 43.4], [-6.14, -7.35, 41.47], [-5.2, -9.13, 40.24], [-4.25, 2.43, 40.27], [-3.31, 0.66, 39.04], [-6.15, -7.35, 37.16], [-3.31, 0.65, 33.96], [-6.14, -7.35, 32.08], [-5.19, -9.14, 30.87], [-4.27, 2.43, 30.87], [-3.31, 0.65, 29.67], [-6.18, -7.42, 27.84]], "relaxed_positions_A": [[-5.66, -1.01, 7.0], [-7.55, -0.06, 7.96], [-5.66, -2.51, 8.07], [-7.55, -2.81, 7.9], [-5.66, -4.06, 9.21], [-5.66, -1.44, 9.52], [-7.55, -2.69, 10.71], [-5.66, 0.0, 10.68], [-7.55, 0.02, 10.68], [-5.66, -1.27, 12.09], [-5.66, -3.96, 11.97], [-7.55, -5.34, 13.36], [-5.66, -2.67, 13.36], [-7.55, -2.67, 13.36], [-5.66, -4.0, 14.69], [-5.66, -1.33, 14.69], [-7.55, -2.67, 16.03], [-5.66, -5.34, 16.03], [-7.55, -5.34, 16.03], [-5.66, -1.33, 17.36], [-5.66, -4.0, 17.36], [-7.55, -5.34, 18.7], [-5.66, -2.67, 18.7], [-7.55, -2.67, 18.7], [-5.67, -3.95, 20.09], [-5.66, -1.27, 19.96], [-7.55, -2.69, 21.35], [-5.66, -5.34, 21.38], [-7.55, -5.31, 21.4], [-5.64, -1.45, 22.53], [-5.65, -4.07, 22.86], [-7.56, -5.37, 24.14], [-5.66, -2.52, 23.97], [-7.54, -2.8, 24.1], [-5.67, -1.05, 25.06], [-9.44, -6.35, 7.0], [-7.55, 5.28, 7.96], [-5.66, 2.82, 8.07], [-7.55, 2.53, 7.9], [-5.66, 1.28, 9.21], [-5.66, 3.9, 9.52], [-7.55, 2.65, 10.71], [-9.44, -5.33, 10.68], [-3.77, -10.66, 10.68], [-9.44, -6.61, 12.09], [-5.66, 1.38, 11.97], [-7.55, 0.0, 13.36], [-5.66, 2.67, 13.36], [-7.55, 2.67, 13.36], [-5.66, 1.33, 14.69], [-5.66, 4.0, 14.69], [-7.55, 2.67, 16.03], [-5.66, 0.0, 16.03], [-7.55, 0.0, 16.03], [-5.66, 4.0, 17.36], [-5.66, 1.33, 17.36], [-7.55, 0.0, 18.7], [-5.66, 2.67, 18.7], [-7.55, 2.67, 18.7], [-5.67, 1.39, 20.1], [-9.43, -6.61, 19.97], [-7.55, 2.65, 21.36], [-5.66, 0.0, 21.38], [-7.55, 0.01, 21.4], [-5.65, 3.89, 22.55], [-5.66, 1.27, 22.89], [-7.54, -0.05, 24.12], [-5.66, 2.83, 24.0], [-7.56, 2.55, 24.14], [-9.43, -6.38, 25.09], [-1.89, -1.01, 7.0], [-3.77, -0.06, 7.96], [-1.89, -2.51, 8.07], [-3.77, -2.81, 7.9], [-1.89, -4.06, 9.21], [-1.89, -1.44, 9.52], [-3.78, -2.69, 10.71], [-1.89, 0.0, 10.68], [-3.77, 0.02, 10.68], [-1.89, -1.27, 12.09], [-1.89, -3.96, 11.97], [-3.77, -5.34, 13.36], [-1.89, -2.67, 13.36], [-3.77, -2.67, 13.36], [-1.89, -4.0, 14.69], [-1.89, -1.33, 14.69], [-3.77, -2.67, 16.03], [-1.89, -5.34, 16.03], [-3.77, -5.34, 16.03], [-1.89, -1.33, 17.36], [-1.89, -4.0, 17.36], [-3.77, -5.34, 18.7], [-1.89, -2.67, 18.7], [-3.77, -2.67, 18.7], [-1.88, -3.95, 20.1], [-1.89, -1.26, 19.96], [-3.77, -2.69, 21.34], [-9.43, -0.0, 21.38], [-3.77, -5.31, 21.38], [-1.9, -1.46, 22.53], [-1.88, -4.07, 22.87], [-3.76, -5.38, 24.09], [-1.89, -2.52, 23.98], [-3.77, -2.82, 24.15], [-1.92, -1.05, 25.06], [-5.66, -6.35, 7.0], [-7.55, -5.4, 7.96], [-5.66, -7.85, 8.07], [-3.77, 2.53, 7.9], [-1.89, 1.28, 9.21], [-5.66, -6.78, 9.52], [-3.78, 2.65, 10.71], [-5.66, -5.33, 10.68], [-7.55, -5.32, 10.68], [-5.66, -6.61, 12.09], [-5.66, -9.3, 11.97], [-3.77, 0.0, 13.36], [-5.66, -8.01, 13.36], [-3.77, 2.67, 13.36], [-1.89, 1.33, 14.69], [-5.66, -6.67, 14.69], [-3.77, 2.67, 16.03], [-1.89, 0.0, 16.03], [-3.77, 0.0, 16.03], [-5.66, -6.67, 17.36], [-1.89, 1.33, 17.36], [-3.77, 0.0, 18.7], [-5.66, -8.01, 18.7], [-3.77, 2.67, 18.7], [-5.66, -9.28, 20.1], [-5.67, -6.6, 19.96], [-3.77, 2.65, 21.36], [-1.89, 0.0, 21.38], [-3.77, 0.04, 21.39], [-5.65, -6.8, 22.52], [-1.88, 1.26, 22.88], [-3.78, -0.05, 24.11], [-5.66, -7.84, 23.99], [-3.76, 2.54, 24.17], [-5.65, -6.32, 25.03], [-9.44, -1.01, 7.0], [-3.77, -5.4, 7.96], [-9.44, -2.51, 8.07], [-3.77, -8.15, 7.9], [-9.44, -4.06, 9.21], [-9.44, -1.44, 9.52], [-3.78, -8.03, 10.71], [-1.89, -5.33, 10.68], [-3.77, -5.32, 10.68], [-9.44, -1.27, 12.09], [-9.44, -3.96, 11.97], [0.0, 0.0, 13.36], [-9.44, -2.67, 13.36], [-3.77, -8.01, 13.36], [-9.44, -4.0, 14.69], [-9.44, -1.33, 14.69], [-3.77, -8.01, 16.03], [-9.44, -5.34, 16.03], [0.0, 0.0, 16.03], [-9.44, -1.33, 17.36], [-9.44, -4.0, 17.36], [0.0, 0.0, 18.7], [-9.44, -2.67, 18.7], [-3.77, -8.01, 18.7], [-9.44, -3.95, 20.1], [-9.43, -1.26, 19.96], [-3.78, -8.04, 21.35], [-9.44, -5.34, 21.39], [-3.78, -10.66, 21.39], [-9.46, -1.47, 22.51], [-9.46, -4.08, 22.89], [-7.55, 5.29, 24.16], [-9.44, -2.52, 23.97], [-3.78, -8.15, 24.18], [-9.41, -1.05, 25.02], [-7.1, -1.13, 43.43], [-6.15, 1.54, 41.49], [-5.21, -0.24, 40.27], [-8.04, 0.65, 40.3], [-7.1, -1.13, 39.06], [-6.16, 1.54, 37.18], [-7.1, -1.13, 33.99], [-6.16, 1.54, 32.11], [-5.22, -0.24, 30.9], [-8.04, 0.65, 30.94], [-7.09, -1.13, 29.73], [-6.19, 1.52, 27.76], [-8.98, -6.47, 43.43], [-8.04, -3.8, 41.49], [-7.1, -5.58, 40.27], [-9.93, -4.69, 40.3], [-8.99, -6.47, 39.06], [-8.05, -3.8, 37.18], [-8.99, -6.47, 33.99], [-8.04, -3.8, 32.11], [-7.11, -5.57, 30.9], [-9.92, -4.69, 30.94], [-8.98, -6.47, 29.72], [-8.01, -3.79, 27.75], [-3.32, -8.25, 43.43], [-2.38, -5.58, 41.49], [-8.98, -2.02, 40.27], [-4.27, -6.47, 40.3], [-3.33, -8.25, 39.06], [-2.38, -5.58, 37.18], [-3.33, -8.25, 33.99], [-2.38, -5.58, 32.11], [-8.98, -2.02, 30.89], [-4.27, -6.47, 30.96], [-3.33, -8.25, 29.75], [-2.46, -5.54, 27.93], [-5.21, -4.69, 43.43], [-4.26, -2.02, 41.49], [-3.32, -3.8, 40.27], [-6.15, -2.91, 40.3], [-5.21, -4.69, 39.06], [-4.27, -2.02, 37.18], [-5.21, -4.69, 33.99], [-4.27, -2.02, 32.11], [-3.33, -3.79, 30.93], [-6.16, -2.91, 30.94], [-5.21, -4.69, 29.75], [-4.21, -2.02, 27.89], [-1.43, -2.91, 43.43], [-0.49, -0.24, 41.49], [-7.1, 3.32, 40.27], [-2.38, -1.13, 40.3], [-1.44, -2.91, 39.06], [-0.5, -0.24, 37.18], [-1.44, -2.91, 33.99], [-0.49, -0.24, 32.11], [-7.1, 3.32, 30.89], [-2.38, -1.13, 30.96], [-1.45, -2.91, 29.74], [-0.43, -0.2, 27.88], [-3.32, 0.65, 43.43], [-6.15, -7.36, 41.49], [-5.21, -9.14, 40.27], [-4.27, 2.43, 40.3], [-3.33, 0.65, 39.06], [-6.16, -7.36, 37.18], [-3.33, 0.65, 33.99], [-6.16, -7.36, 32.11], [-5.21, -9.14, 30.93], [-4.28, 2.43, 30.95], [-3.32, 0.65, 29.75], [-6.2, -7.42, 27.92]], "largest_force_eV_per_A": 0.07}, "notes_on_the_results": {"warnings": ["LaAlO₃'s bare levels, and so the dipole, are those of its partly filled plane, and may be far from a real surface's. So may the line-up, where the crystals hardly bond."]}, "run_times": ["structure search with the learned potential PET-MAD and D3 (247 atoms): 444 s on 16 vCPUs (AMD EPYC).", "r²SCAN+rVV10 potentials and edges of a bulk crystal in our DFT code, 2 runs (5 to 6 atoms): 4 to 8 s each on 16 vCPUs (AMD EPYC, Intel Xeon).", "HSE06 band edges of a bulk crystal in our DFT code (5 atoms): 5 s on 16 vCPUs (AMD EPYC).", "HSE06 band edges of a bulk crystal in our DFT code (6 atoms): 26 s on 16 vCPUs (AMD EPYC).", "r²SCAN+rVV10 relaxation of a slab in our DFT code, 3 runs (72 to 247 atoms): 100 to 880 s each on 16 vCPUs (AMD EPYC, Intel Xeon).", "r²SCAN+rVV10 single point of a slab in our DFT code, 3 runs (72 to 247 atoms): 83 to 465 s each on 16 vCPUs (AMD EPYC, Intel Xeon)."]}